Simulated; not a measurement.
{"series": "Pairs of Ga on a site of Al with a defect on a site of Al in α-Al2O3, at the charge -1", "what_changes": "the partner", "about": "These values are gathered from the members' own records, and the series may have further members that aren't given here. A pair of members is compared in the methods that have both. The methods disagree on it if two put it in opposite orders, each by more than any stated margin, and it's otherwise too close to tell if one is within that margin. Signs are counted likewise. A percentage is null where the mean size is within the margin. Agreement between methods doesn't show that they're right.", "quantities": [{"quantity": "the relaxation volume with the Fermi level tied to the valence band's edge, in Å³", "methods_and_checks": ["Plane-wave PAW DFT, from supercells' stresses, with each method on its own lattice. Against measurements, and as a share of their mean size, HSE06 missed the volumes of 12 dopants in Si, Ge, GaAs and diamond by 20% on average, the pressure shifts of 16 levels in Si, Ge, GaAs and InP by 19%, and the traceless dipoles of 6 defects in Si and diamond by 26%, with every clear sign right. Most of those levels' shifts are largely the band's own. No other host was checked, and so no oxide or nitride."], "members": [{"member": "Hf on a site of Al", "HSE06": 21.8, "DD-r²SCAN": 21.3, "r²SCAN": 21.5}, {"member": "Si on a site of Al", "HSE06": 11.4, "DD-r²SCAN": 11.1, "r²SCAN": 11.4}, {"member": "Zr on a site of Al", "HSE06": 21.9, "DD-r²SCAN": 21.5, "r²SCAN": 22.0}], "agreement": {"margin": 0.7, "all methods": {"on_each_member's_sign": {"agree": 3, "disagree": 0}, "on_each_pair's_order": {"agree": 2, "disagree": 0, "too_close_to_tell": 1}}, "DD-r²SCAN against HSE06": {"on_each_member's_sign": {"agree": 3, "disagree": 0}, "on_each_pair's_order": {"agree": 2, "disagree": 0, "too_close_to_tell": 1}, "mean_difference": -0.4, "mean_absolute_difference_as_percent_of_the_mean_size": 2.2, "mean_absolute_difference_in_changes_between_members_as_percent_of_their_mean_size": 1.9}, "r²SCAN against HSE06": {"on_each_member's_sign": {"agree": 3, "disagree": 0}, "on_each_pair's_order": {"agree": 2, "disagree": 0, "too_close_to_tell": 1}, "mean_difference": -0.0667, "mean_absolute_difference_as_percent_of_the_mean_size": 0.7, "mean_absolute_difference_in_changes_between_members_as_percent_of_their_mean_size": 3.8}}}]}